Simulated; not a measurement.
{"material": "Pnma Sb₂Se₃(100) on Fm-3m Rb₂PtCl₆(110)", "family": "junctions of semiconductors and insulators", "design": {"substrate": "Rb2PtCl6", "film": "Sb2Se3", "fit": 1}, "method": "One abrupt interface between two stoichiometric slabs in vacuum, at 0 K, with the film strained to the substrate. Each crystal was relaxed beforehand in r²SCAN+rVV10 in VASP. The learned potential PET-MAD ranked its faces and endings, and with D3 chose the arrangement, and but for a ferromagnet set the film's thinning and inner displacements and each slab's far face, which DFT holds as they are. r²SCAN+rVV10 in our DFT code (PAW, 480 eV, dipole correction) relaxed up to 6 Å on each side of the interface, and the same atoms of each slab alone, for up to three pairs of endings. The values are those of the pair with the highest work of separation less what its two cuts cost in the potential. Band edges are those of the unstrained bulk crystals in HSE06, plus any spin–orbit shift from r²SCAN in VASP, lined up by the atoms' potentials in each slab's middle, and followed to the interface along any field there.", "check_against_measurements": {"summary": "The valence offsets were compared with published measurements on 103 pairs, whatever face was measured, and the conduction offsets on 40, many of them derived from measured gaps. They were 0.91 and 0.93 eV off (root mean square). Half of the valence offsets were within 0.38 eV, but 19 missed by over 1 eV, and the worst by 3.9 eV. Sorted afterwards, those with a face that is said to be made neutral by a partly filled plane, or with a warning of a field, did no better than predicting no change, and those with a gap of over 6 eV were about 1.2 eV off. The work and the dipole are unchecked. About a fifth of the library was added after this comparison: most of its magnets, ordered alloys and semimetals, every crystal of over 24 atoms, and those with Pr, Nd or a noble gas.", "properties": {"valence offset": {"bar": "missed, with a mean error in a change of 0.92 eV, against a bar of 0.35 and 1.76 for predicting no change", "least_change_taken_as_resolved": "0.95 eV"}, "conduction offset": {"bar": "missed, with a mean error in a change of 0.70 eV, against a bar of 0.35 and 1.42 for predicting no change", "least_change_taken_as_resolved": "0.95 eV"}}}, "known_limit": "An outer plane is only partly filled on Rb₂PtCl₆(110) (which keeps Cl₂ of a plane of Cl₄). Such a face's bare levels may be far from a real surface's, and so may the line-up where the crystals hardly bond. The comparison with measurements didn't count these among its partly filled polar planes. Our DFT code often warns that a k-mesh, which is shifted off Γ, lacks the crystal's symmetry. For 107 bulk crystals with that warning, the HSE06 gaps were within 0.1 eV of VASP's. Its effect on the slabs is untested.", "warnings": ["Nothing tests whether the two crystals would react, or whether this interface could be grown. Other faces, endings or oxygen contents can give very different values."], "substrate": {"formula": "Rb2PtCl6", "space_group": "Fm-3m", "lattice_lengths_A": [9.836, 9.836, 9.836], "face": "(110)", "cells_in_the_ending": 1, "outer_planes_before_relaxing": "Cl₂, Rb₂PtCl₂ at 1.6 Å", "hse06_gap_eV": 3.02, "spin_orbit_coupling_included": true, "bare_ionisation_energy_eV": 7.94, "bare_electron_affinity_eV": 4.92}, "film": {"formula": "Sb2Se3", "space_group": "Pnma", "lattice_lengths_A": [11.993, 3.991, 11.636], "face": "(100)", "cells_in_the_ending": 1, "outer_planes_before_relaxing": "Se, SbSe at 0.9 Å, SbSe at 2.0 Å, SbSe at 3.0 Å", "hse06_gap_eV": 1.34, "spin_orbit_coupling_included": true, "bare_ionisation_energy_eV": 5.48, "bare_electron_affinity_eV": 4.14}, "fit": "3 cells of Sb₂Se₃(100) on 2 of Rb₂PtCl₆(110), with [01-1] along [1-1-2], in 136.8 Å² and 228 atoms; the film is strained by +0.6% and −2.4% in the plane and +1.2% along its normal", "values": {"valence_offset_eV": 2.26, "conduction_offset_eV": 0.58, "work_of_separation_J_per_m2": 0.14, "shortest_distance_across_A": 3.1, "interface_dipole_eV": -0.2, "alignment": "staggered (type II), with the lower conduction edge in Rb₂PtCl₆ and the higher valence edge in Sb₂Se₃"}, "standard_errors": {}, "definitions": {"valence_offset_eV": "The film's valence edge less the substrate's.", "conduction_offset_eV": "The film's conduction edge less the substrate's.", "work_of_separation_J_per_m2": "The energy to part the interface into two relaxed slabs, with the film still strained.", "shortest_distance_across_A": "The shortest distance between an atom of the substrate and one of the film.", "interface_dipole_eV": "How far joining raises the film's levels against the substrate's, from where a common vacuum level puts them."}, "search": ["the learned potential PET-MAD, with D3's dispersion, relaxed 32 placings, and has a work of separation of 0.18 J/m² for this one", "Rb₂PtCl₆ ends, before relaxing and in one cell of its face, in Cl₂, Rb₂PtCl₂ at 1.6 Å", "Sb₂Se₃ ends, before relaxing and in one cell of its face, in Se, SbSe at 0.9 Å, SbSe at 2.0 Å, SbSe at 3.0 Å"], "other_endings": [], "bonding": "shortest distance across 3.10 Å (Se–Cl, the film's atom first); contacts within 1.17 times their covalent radii and 0.7 Å of both atoms' shortest: none", "structure": {"cell_A": [[6.955, 9.836, 0.0], [-6.955, 9.836, 0.0], [0.0, 0.0, 60.48]], "symbols": "Cl Cl Rb Rb Pt Cl Cl Cl Cl Cl Cl Rb Rb Pt Cl Cl Cl Cl Cl Cl Rb Rb Pt Cl Cl Cl Cl Cl Cl Rb Rb Pt Cl Cl Cl Cl Cl Cl Rb Rb Pt Cl Cl Cl Cl Cl Cl Rb Rb Pt Cl Cl Cl Cl Cl Cl Rb Rb Pt Cl Cl Cl Cl Cl Cl Rb Rb Pt Cl Cl Cl Cl Cl Cl Rb Rb Pt Cl Cl Cl Cl Cl Cl Rb Rb Pt Cl Cl Cl Cl Cl Cl Rb Rb Pt Cl Cl Cl Cl Cl Cl Rb Rb Pt Cl Cl Cl Cl Se Sb Se Se Sb Sb Se Se Sb Se Se Sb Se Se Sb Sb Se Se Sb Se Se Sb Se Se Sb Sb Se Se Sb Se Se Sb Se Se Sb Sb Se Se Sb Se Se Sb Se Se Sb Sb Se Se Sb Se Se Sb Se Se Sb Sb Se Se Sb Se Se Sb Se Se Sb Sb Se Se Sb Se Se Sb Se Se Sb Sb Se Se Sb Se Se Sb Se Se Sb Sb Se Se Sb Se Se Sb Se Se Sb Sb Se Se Sb Se Se Sb Se Se Sb Sb Se Se Sb Se Se Sb Se Se Sb Sb Se Se Sb Se", "substrate_atoms": 108, "positions_from_the_learned_potential_A": [[1.81, 4.91, 7.22], [-1.81, 14.75, 7.21], [0.0, 7.22, 8.95], [0.0, 2.61, 8.94], [3.48, 4.92, 8.84], [-3.48, 12.42, 8.84], [3.47, 7.26, 8.84], [-1.84, 14.76, 10.52], [1.84, 4.92, 10.52], [-1.64, 9.83, 10.63], [-5.32, 9.84, 10.63], [-3.48, 12.3, 12.32], [3.48, 7.37, 12.32], [0.0, 0.0, 12.3], [0.0, 7.5, 12.32], [0.0, 2.33, 12.32], [-5.31, 9.84, 13.96], [-1.65, 9.84, 13.96], [1.83, 4.92, 14.14], [-1.83, 14.75, 14.14], [0.0, 7.38, 15.79], [0.0, 2.46, 15.79], [3.48, 4.92, 15.79], [-3.48, 12.42, 15.79], [3.48, 7.25, 15.79], [-1.83, 14.75, 17.44], [1.83, 4.92, 17.44], [-1.65, 9.84, 17.61], [-5.31, 9.84, 17.61], [-3.48, 12.29, 19.26], [3.48, 7.38, 19.26], [-0.0, 0.0, 19.26], [0.0, 7.5, 19.26], [0.0, 2.33, 19.26], [-5.31, 9.84, 20.91], [-1.65, 9.84, 20.91], [1.83, 4.92, 21.09], [-1.83, 14.75, 21.09], [0.02, 7.37, 22.67], [-0.0, 2.45, 22.71], [-3.48, 14.75, 22.75], [-3.49, 12.41, 22.72], [3.49, 7.25, 22.76], [-1.84, 14.74, 24.42], [1.83, 4.9, 24.42], [-1.57, 9.87, 24.37], [-5.39, 9.86, 24.7], [-3.48, 12.25, 26.06], [3.43, 7.45, 26.18], [-0.04, 19.59, 26.41], [-0.02, 7.51, 26.12], [-0.0, 2.26, 26.61], [-5.31, 9.57, 28.01], [-1.72, 9.97, 27.56], [1.81, 14.75, 7.22], [-1.81, 4.92, 7.21], [0.0, 17.06, 8.95], [0.0, 12.45, 8.94], [-3.48, 4.92, 8.84], [3.48, 12.42, 8.84], [-3.48, 7.26, 8.84], [-1.84, 4.92, 10.52], [1.84, 14.75, 10.52], [5.32, 9.83, 10.63], [1.64, 9.84, 10.63], [3.48, 12.3, 12.32], [-3.48, 7.37, 12.32], [0.0, 9.84, 12.3], [0.0, 17.34, 12.32], [0.0, 12.17, 12.32], [1.65, 9.84, 13.96], [5.31, 9.84, 13.96], [1.83, 14.75, 14.14], [-1.83, 4.92, 14.14], [0.0, 17.21, 15.79], [0.0, 12.29, 15.79], [3.48, 14.75, 15.79], [3.48, 12.42, 15.79], [-3.48, 7.25, 15.79], [-1.83, 4.92, 17.44], [1.83, 14.75, 17.44], [5.31, 9.84, 17.61], [1.65, 9.84, 17.61], [3.48, 12.29, 19.26], [-3.48, 7.38, 19.26], [0.0, 9.84, 19.26], [-0.0, 17.34, 19.26], [-0.0, 12.17, 19.26], [1.65, 9.84, 20.91], [5.31, 9.84, 20.91], [1.83, 14.75, 21.09], [-1.83, 4.92, 21.09], [-0.02, 17.23, 22.72], [0.02, 12.31, 22.66], [-3.48, 4.92, 22.75], [3.48, 12.42, 22.75], [-3.47, 7.26, 22.7], [-1.83, 4.91, 24.43], [1.84, 14.78, 24.43], [5.29, 9.88, 24.74], [1.74, 9.8, 24.46], [3.46, 12.17, 26.12], [-3.44, 7.52, 25.95], [0.04, 9.85, 26.07], [-0.06, 17.26, 26.23], [0.09, 12.19, 26.07], [1.66, 9.83, 27.76], [5.28, 9.67, 28.09], [0.18, 16.0, 53.27], [-0.01, 13.41, 52.37], [-3.14, 6.28, 52.41], [-0.53, 10.58, 51.2], [1.64, 17.03, 51.16], [-1.13, 7.7, 50.25], [0.8, 13.98, 49.99], [-3.46, 8.51, 49.12], [0.4, 11.24, 48.87], [0.09, 8.56, 48.05], [1.25, 16.76, 47.07], [-3.1, 6.32, 46.29], [0.06, 13.46, 46.07], [-2.69, 9.05, 45.15], [-0.02, 15.87, 44.87], [0.31, 8.73, 44.18], [-3.96, 5.71, 43.9], [0.24, 11.14, 42.98], [-3.56, 8.44, 42.76], [-0.95, 7.84, 41.98], [0.21, 16.04, 41.0], [-0.08, 13.36, 40.22], [-3.24, 6.22, 40.0], [-0.49, 10.63, 39.07], [1.47, 16.92, 38.8], [-1.17, 7.68, 38.11], [0.78, 13.96, 37.83], [-3.42, 8.54, 36.91], [0.38, 11.24, 36.69], [0.09, 8.56, 35.91], [1.25, 16.78, 34.95], [-3.1, 6.31, 34.13], [0.02, 13.48, 33.95], [-2.65, 9.08, 33.03], [-0.0, 15.89, 32.76], [0.46, 8.82, 31.87], [-4.01, 5.69, 31.78], [0.23, 11.19, 30.69], [-3.5, 8.5, 30.67], [-0.95, 7.75, 29.78], [2.5, 12.72, 53.27], [2.3, 10.13, 52.37], [-0.82, 3.0, 52.41], [1.79, 7.3, 51.2], [3.96, 13.76, 51.16], [1.19, 4.43, 50.25], [3.12, 10.7, 49.99], [-1.14, 5.23, 49.12], [2.72, 7.96, 48.87], [2.41, 5.28, 48.05], [3.57, 13.48, 47.07], [-0.78, 3.04, 46.29], [2.38, 10.18, 46.07], [-0.37, 5.77, 45.15], [2.3, 12.59, 44.87], [2.62, 5.45, 44.18], [-1.64, 2.43, 43.9], [2.56, 7.86, 42.98], [-1.24, 5.17, 42.76], [1.37, 4.57, 41.98], [2.53, 12.76, 41.0], [2.24, 10.08, 40.22], [-0.92, 2.94, 40.0], [1.83, 7.35, 39.07], [3.79, 13.64, 38.8], [1.15, 4.4, 38.11], [3.1, 10.69, 37.83], [-1.1, 5.27, 36.91], [2.7, 7.96, 36.69], [2.41, 5.28, 35.91], [3.53, 13.5, 34.97], [-0.76, 3.03, 34.11], [2.35, 10.16, 33.89], [-0.37, 5.73, 33.03], [2.34, 12.63, 32.76], [2.78, 5.56, 31.86], [5.19, 12.17, 31.83], [2.67, 7.91, 30.62], [-1.15, 5.21, 30.62], [1.36, 4.54, 29.73], [4.82, 9.44, 53.27], [4.62, 6.85, 52.37], [-5.46, 9.55, 52.41], [-2.85, 13.86, 51.2], [6.28, 10.48, 51.16], [-3.44, 10.98, 50.25], [-1.52, 17.26, 49.99], [1.18, 1.95, 49.12], [-1.91, 14.52, 48.87], [-2.23, 11.84, 48.05], [5.89, 10.2, 47.07], [-5.42, 9.59, 46.29], [4.7, 6.9, 46.07], [-5.01, 12.33, 45.15], [4.62, 9.31, 44.87], [-2.01, 12.01, 44.18], [-6.28, 8.99, 43.9], [-2.07, 14.42, 42.98], [1.08, 1.89, 42.76], [-3.27, 11.12, 41.98], [4.84, 9.48, 41.0], [4.56, 6.8, 40.22], [-5.55, 9.5, 40.0], [-2.81, 13.91, 39.07], [6.11, 10.36, 38.8], [-3.49, 10.95, 38.11], [-1.54, 17.24, 37.83], [1.21, 1.99, 36.91], [-1.94, 14.52, 36.69], [-2.23, 11.84, 35.91], [5.89, 10.17, 34.96], [-5.42, 9.62, 34.11], [4.65, 6.86, 33.91], [-5.1, 12.34, 33.0], [4.66, 9.34, 32.73], [-1.89, 12.13, 32.01], [-6.31, 8.96, 31.76], [-2.0, 14.46, 30.66], [1.07, 1.9, 30.59], [-3.33, 11.18, 29.92]], "relaxed_positions_A": [[1.81, 4.91, 7.22], [-1.81, 14.75, 7.21], [0.0, 7.22, 8.95], [0.0, 2.61, 8.94], [3.48, 4.92, 8.84], [-3.48, 12.42, 8.84], [3.47, 7.26, 8.84], [-1.84, 14.76, 10.52], [1.84, 4.92, 10.52], [-1.64, 9.83, 10.63], [-5.32, 9.84, 10.63], [-3.48, 12.3, 12.32], [3.48, 7.37, 12.32], [0.0, 0.0, 12.3], [0.0, 7.5, 12.32], [0.0, 2.33, 12.32], [-5.31, 9.84, 13.96], [-1.65, 9.84, 13.96], [1.83, 4.92, 14.14], [-1.83, 14.75, 14.14], [0.0, 7.38, 15.79], [0.0, 2.46, 15.79], [3.48, 4.92, 15.79], [-3.48, 12.42, 15.79], [3.48, 7.25, 15.79], [-1.83, 14.75, 17.44], [1.83, 4.92, 17.44], [-1.65, 9.84, 17.61], [-5.31, 9.84, 17.61], [-3.48, 12.29, 19.26], [3.48, 7.38, 19.26], [0.0, 0.0, 19.26], [0.0, 7.5, 19.26], [0.0, 2.33, 19.26], [-5.31, 9.84, 20.91], [-1.65, 9.84, 20.91], [1.83, 4.92, 21.09], [-1.83, 14.75, 21.09], [0.02, 7.38, 22.7], [-0.01, 2.44, 22.77], [-3.48, 14.74, 22.74], [-3.49, 12.41, 22.73], [3.48, 7.24, 22.75], [-1.84, 14.74, 24.41], [1.83, 4.9, 24.4], [-1.6, 9.89, 24.36], [-5.37, 9.85, 24.6], [-3.51, 12.24, 26.13], [3.43, 7.47, 26.2], [-0.05, 19.61, 26.29], [-0.04, 7.53, 26.07], [-0.04, 2.28, 26.37], [-5.32, 9.72, 27.88], [-1.69, 10.0, 27.58], [1.81, 14.75, 7.22], [-1.81, 4.92, 7.21], [0.0, 17.06, 8.95], [0.0, 12.45, 8.94], [-3.48, 4.92, 8.84], [3.48, 12.42, 8.84], [-3.48, 7.26, 8.84], [-1.84, 4.92, 10.52], [1.84, 14.75, 10.52], [5.32, 9.83, 10.63], [1.64, 9.84, 10.63], [3.48, 12.3, 12.32], [-3.48, 7.37, 12.32], [0.0, 9.84, 12.3], [0.0, 17.34, 12.32], [0.0, 12.17, 12.32], [1.65, 9.84, 13.96], [5.31, 9.84, 13.96], [1.83, 14.75, 14.14], [-1.83, 4.92, 14.14], [0.0, 17.21, 15.79], [0.0, 12.29, 15.79], [3.48, 14.75, 15.79], [3.48, 12.42, 15.79], [-3.48, 7.25, 15.79], [-1.83, 4.92, 17.44], [1.83, 14.75, 17.44], [5.31, 9.84, 17.61], [1.65, 9.84, 17.61], [3.48, 12.29, 19.26], [-3.48, 7.38, 19.26], [0.0, 9.84, 19.26], [0.0, 17.34, 19.26], [0.0, 12.17, 19.26], [1.65, 9.84, 20.91], [5.31, 9.84, 20.91], [1.83, 14.75, 21.09], [-1.83, 4.92, 21.09], [-0.02, 17.22, 22.75], [0.02, 12.31, 22.69], [-3.48, 4.92, 22.74], [3.48, 12.43, 22.74], [-3.47, 7.26, 22.71], [-1.83, 4.92, 24.41], [1.84, 14.78, 24.41], [5.26, 9.83, 24.62], [1.73, 9.8, 24.42], [3.47, 12.12, 26.12], [-3.43, 7.57, 26.02], [0.03, 9.87, 26.04], [-0.04, 17.28, 26.2], [0.09, 12.2, 26.03], [1.65, 9.83, 27.71], [5.29, 9.73, 27.96], [0.16, 15.99, 53.26], [-0.04, 13.39, 52.36], [-3.17, 6.26, 52.39], [-0.55, 10.56, 51.19], [1.62, 17.02, 51.15], [-1.15, 7.69, 50.24], [0.78, 13.96, 49.98], [-3.49, 8.5, 49.1], [0.38, 11.22, 48.86], [0.07, 8.55, 48.04], [1.23, 16.74, 47.06], [-3.12, 6.3, 46.28], [0.04, 13.45, 46.06], [-2.71, 9.03, 45.14], [-0.04, 15.85, 44.86], [0.28, 8.71, 44.16], [-3.99, 5.7, 43.89], [0.22, 11.12, 42.97], [-3.58, 8.43, 42.75], [-0.98, 7.83, 41.97], [0.18, 16.02, 40.99], [-0.1, 13.34, 40.21], [-3.26, 6.2, 39.99], [-0.51, 10.61, 39.06], [1.45, 16.91, 38.79], [-1.19, 7.66, 38.1], [0.76, 13.95, 37.82], [-3.45, 8.53, 36.9], [0.35, 11.23, 36.68], [0.07, 8.55, 35.9], [1.23, 16.76, 34.96], [-3.09, 6.3, 34.17], [0.03, 13.47, 33.93], [-2.66, 9.06, 33.07], [0.02, 15.9, 32.77], [0.47, 8.81, 31.9], [-3.98, 5.69, 31.81], [0.24, 11.18, 30.71], [-3.52, 8.47, 30.72], [-0.96, 7.73, 29.81], [2.48, 12.71, 53.26], [2.28, 10.11, 52.36], [-0.85, 2.98, 52.39], [1.77, 7.29, 51.19], [3.93, 13.74, 51.15], [1.17, 4.41, 50.24], [3.09, 10.69, 49.98], [-1.17, 5.22, 49.1], [2.7, 7.95, 48.86], [2.38, 5.27, 48.04], [3.55, 13.46, 47.06], [-0.8, 3.02, 46.28], [2.35, 10.17, 46.06], [-0.4, 5.76, 45.14], [2.28, 12.57, 44.86], [2.6, 5.43, 44.16], [-1.67, 2.42, 43.89], [2.54, 7.84, 42.97], [-1.26, 5.15, 42.75], [1.34, 4.55, 41.97], [2.5, 12.74, 40.99], [2.21, 10.06, 40.21], [-0.94, 2.92, 39.99], [1.81, 7.33, 39.06], [3.77, 13.63, 38.79], [1.12, 4.38, 38.1], [3.07, 10.67, 37.82], [-1.13, 5.25, 36.9], [2.67, 7.95, 36.68], [2.38, 5.27, 35.9], [3.52, 13.47, 34.98], [-0.76, 3.03, 34.16], [2.36, 10.15, 33.89], [-0.37, 5.73, 33.06], [2.34, 12.61, 32.78], [2.8, 5.56, 31.87], [5.23, 12.19, 31.85], [2.66, 7.91, 30.62], [-1.15, 5.2, 30.66], [1.35, 4.52, 29.75], [4.8, 9.43, 53.26], [4.6, 6.84, 52.36], [-5.49, 9.54, 52.39], [-2.87, 13.84, 51.19], [6.25, 10.46, 51.15], [-3.47, 10.97, 50.24], [-1.54, 17.24, 49.98], [1.15, 1.94, 49.1], [-1.94, 14.5, 48.86], [-2.25, 11.82, 48.04], [5.86, 10.19, 47.06], [-5.44, 9.58, 46.28], [4.67, 6.89, 46.06], [-5.03, 12.31, 45.14], [4.6, 9.3, 44.86], [-2.04, 11.99, 44.16], [-6.3, 8.97, 43.89], [-2.1, 14.4, 42.97], [1.05, 1.87, 42.75], [-3.29, 11.11, 41.97], [4.82, 9.47, 40.99], [4.53, 6.79, 40.21], [-5.58, 9.48, 39.99], [-2.83, 13.89, 39.06], [6.09, 10.35, 38.79], [-3.51, 10.94, 38.1], [-1.56, 17.23, 37.82], [1.19, 1.97, 36.9], [-1.96, 14.5, 36.68], [-2.25, 11.82, 35.9], [5.88, 10.15, 34.97], [-5.41, 9.61, 34.16], [4.65, 6.86, 33.88], [-5.08, 12.35, 33.05], [4.67, 9.34, 32.75], [-1.86, 12.13, 32.03], [-6.28, 8.96, 31.8], [-1.98, 14.44, 30.66], [1.08, 1.9, 30.66], [-3.34, 11.15, 29.94]], "largest_force_eV_per_A": 0.031}, "run_times": ["structure search with the learned potential PET-MAD and D3 (228 atoms): 619 s on 16 vCPUs (AMD EPYC).", "r²SCAN+rVV10 potentials and edges of a bulk crystal in our DFT code, 2 runs (9 to 20 atoms): 17 to 27 s each on 16 vCPUs (AMD EPYC, Intel Xeon).", "HSE06 band edges of a bulk crystal in our DFT code, 2 runs (9 to 20 atoms): 9 to 43 s each on 16 vCPUs (AMD EPYC).", "r²SCAN+rVV10 relaxation of a slab in our DFT code, 3 runs (108 to 228 atoms): 95 to 1,107 s each on 16 vCPUs (AMD EPYC).", "r²SCAN+rVV10 single point of a slab in our DFT code, 3 runs (108 to 228 atoms): 40 to 310 s each on 16 vCPUs (AMD EPYC)."]}